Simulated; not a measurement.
{"series": "Diffusion of the host's own atoms along grain boundaries of Mo (bcc)", "what_changes": "the boundary", "about": "These values are gathered from the members' own records, and the series may have further members that aren't given here. A pair of members is compared in the methods that have both. The methods disagree on it if two put it in opposite orders, each by more than any stated margin, and it's otherwise too close to tell if one is within that margin. Signs are counted likewise. A percentage is null where the mean size is within the margin. Agreement between methods doesn't show that they're right.", "quantities": [{"quantity": "activation energy in the easiest direction, in eV", "methods_and_checks": ["r²SCAN forms and saddles in the DFT code, from a learned potential's search, with the other methods as single points on those structures, scaled to their own lattices. They're at 0 K, with one defect in a small periodic cell. Each activation energy counts from the lowest state in its own cell, so a boundary that binds the mover can have a higher one than the crystal and still carry more. H, B, C, N and O were made to travel only as interstitials. This sort missed its lab check, of activation energies in metals. Differences between guests in one metal were off by 0.41 eV, or 148% of their measured size. Differences between metals' self-diffusion were off by 0.50 eV, or 54% of their measured size. Most guests' measurements are of the triple product, which includes segregation, and were compared with the route's top over the guest in the perfect crystal. The median of three of our higher-energy boundaries stood for a polycrystal. Each was taken in its easiest direction, though a real polycrystal needs the harder ones too."], "members": [{"member": "Σ3 (112)[1-10] symmetric tilt boundary", "r²SCAN": 3.82, "PBEsol": 3.74, "RPBE": 3.46}, {"member": "Σ3 (110) twist boundary", "r²SCAN": 3.67, "PBEsol": 3.57, "RPBE": 3.31}, {"member": "Σ5 (310)[001] symmetric tilt boundary", "r²SCAN": 2.21, "PBEsol": 2.08, "RPBE": 2.05}, {"member": "Σ13 (431)[-111] symmetric tilt boundary", "r²SCAN": 2.72, "PBEsol": 2.63, "RPBE": 2.46}, {"member": "Σ11 (332)[1-10] symmetric tilt boundary", "r²SCAN": 2.64, "PBEsol": 2.6, "RPBE": 2.48}, {"member": "Σ13 (510)[001] symmetric tilt boundary", "r²SCAN": 1.92, "PBEsol": 1.91, "RPBE": 1.8}, {"member": "Σ7 (321)[-111] symmetric tilt boundary", "r²SCAN": 2.26, "PBEsol": 2.24, "RPBE": 2.11}, {"member": "Σ3 (111)[1-10] symmetric tilt boundary", "r²SCAN": 1.73, "PBEsol": 1.58, "RPBE": 1.51}, {"member": "Σ11 (113)[1-10] symmetric tilt boundary", "r²SCAN": 2.02, "PBEsol": 2.06, "RPBE": 1.92}, {"member": "Σ17 (530)[001] symmetric tilt boundary", "r²SCAN": 2.27, "PBEsol": 2.3, "RPBE": 2.13}, {"member": "Σ9 (114)[1-10] symmetric tilt boundary", "r²SCAN": 2.1, "PBEsol": 1.99, "RPBE": 1.91}, {"member": "Σ19 (116)[1-10] symmetric tilt boundary", "note": "For the Mo interstitial, at the boundary: at its highest point along [1-10] the two sides have sheared by 0.4 Å, which one defect couldn't do to a wide boundary, so that barrier may depend on the cell's width.", "r²SCAN": 1.15, "PBEsol": 1.08, "RPBE": 1.09}, {"member": "Σ5 (210)[001] symmetric tilt boundary", "note": "For the Mo vacancy, at the boundary: its highest hop along [001] moves 4 atoms at once, by 6.6 Å in all, in a cell only 7.0 Å wide, so its barrier may depend on that width. For the Mo interstitial, at the boundary: in this narrow cell it can travel through its periodic image, by a closed row of displaced atoms or by leaving a part of itself behind, which is no lone defect's route. Such forms, and the hops whose proposed paths do so, were set aside. ", "r²SCAN": 0.81, "PBEsol": 0.88, "RPBE": 0.75}, {"member": "Σ9 (221)[1-10] symmetric tilt boundary", "r²SCAN": 0.63, "PBEsol": 0.57, "RPBE": 0.49}, {"member": "Σ5 (001) twist boundary", "r²SCAN": 1.89, "PBEsol": 1.94, "RPBE": 1.81}], "agreement": {"margin": 0.05, "all methods": {"on_each_member's_sign": {"agree": 15, "disagree": 0}, "on_each_pair's_order": {"agree": 98, "disagree": 1, "too_close_to_tell": 6}}, "PBEsol against r²SCAN": {"on_each_member's_sign": {"agree": 15, "disagree": 0}, "on_each_pair's_order": {"agree": 98, "disagree": 1, "too_close_to_tell": 6}, "mean_difference": -0.0447, "mean_absolute_difference_as_percent_of_the_mean_size": 3.3, "mean_absolute_difference_in_changes_between_members_as_percent_of_their_mean_size": 8.1}, "RPBE against r²SCAN": {"on_each_member's_sign": {"agree": 15, "disagree": 0}, "on_each_pair's_order": {"agree": 100, "disagree": 0, "too_close_to_tell": 5}, "mean_difference": -0.171, "mean_absolute_difference_as_percent_of_the_mean_size": 8.0, "mean_absolute_difference_in_changes_between_members_as_percent_of_their_mean_size": 10.5}}}, {"quantity": "activation energy in the easiest direction less the perfect crystal's, in eV", "methods_and_checks": ["r²SCAN forms and saddles in the DFT code, from a learned potential's search, with the other methods as single points on those structures, scaled to their own lattices. They're at 0 K, with one defect in a small periodic cell. Each activation energy counts from the lowest state in its own cell, so a boundary that binds the mover can have a higher one than the crystal and still carry more. H, B, C, N and O were made to travel only as interstitials. This sort missed its lab check, of activation energies in metals. Differences between guests in one metal were off by 0.41 eV, or 148% of their measured size. Differences between metals' self-diffusion were off by 0.50 eV, or 54% of their measured size. Most guests' measurements are of the triple product, which includes segregation, and were compared with the route's top over the guest in the perfect crystal. The median of three of our higher-energy boundaries stood for a polycrystal. Each was taken in its easiest direction, though a real polycrystal needs the harder ones too."], "members": [{"member": "Σ3 (112)[1-10] symmetric tilt boundary", "r²SCAN": -0.6, "PBEsol": -0.49, "RPBE": -0.49}, {"member": "Σ3 (110) twist boundary", "r²SCAN": -0.75, "PBEsol": -0.65, "RPBE": -0.64}, {"member": "Σ5 (310)[001] symmetric tilt boundary", "r²SCAN": -2.21, "PBEsol": -2.14, "RPBE": -1.9}, {"member": "Σ13 (431)[-111] symmetric tilt boundary", "r²SCAN": -1.7, "PBEsol": -1.59, "RPBE": -1.49}, {"member": "Σ11 (332)[1-10] symmetric tilt boundary", "r²SCAN": -1.78, "PBEsol": -1.63, "RPBE": -1.47}, {"member": "Σ13 (510)[001] symmetric tilt boundary", "r²SCAN": -2.5, "PBEsol": -2.31, "RPBE": -2.15}, {"member": "Σ7 (321)[-111] symmetric tilt boundary", "r²SCAN": -2.15, "PBEsol": -1.98, "RPBE": -1.84}, {"member": "Σ3 (111)[1-10] symmetric tilt boundary", "r²SCAN": -2.69, "PBEsol": -2.64, "RPBE": -2.44}, {"member": "Σ11 (113)[1-10] symmetric tilt boundary", "r²SCAN": -2.39, "PBEsol": -2.16, "RPBE": -2.03}, {"member": "Σ17 (530)[001] symmetric tilt boundary", "r²SCAN": -2.14, "PBEsol": -1.93, "RPBE": -1.82}, {"member": "Σ9 (114)[1-10] symmetric tilt boundary", "r²SCAN": -2.32, "PBEsol": -2.23, "RPBE": -2.04}, {"member": "Σ19 (116)[1-10] symmetric tilt boundary", "note": "For the Mo interstitial, at the boundary: at its highest point along [1-10] the two sides have sheared by 0.4 Å, which one defect couldn't do to a wide boundary, so that barrier may depend on the cell's width.", "r²SCAN": -3.26, "PBEsol": -3.14, "RPBE": -2.86}, {"member": "Σ5 (210)[001] symmetric tilt boundary", "note": "For the Mo vacancy, at the boundary: its highest hop along [001] moves 4 atoms at once, by 6.6 Å in all, in a cell only 7.0 Å wide, so its barrier may depend on that width. For the Mo interstitial, at the boundary: in this narrow cell it can travel through its periodic image, by a closed row of displaced atoms or by leaving a part of itself behind, which is no lone defect's route. Such forms, and the hops whose proposed paths do so, were set aside. ", "r²SCAN": -3.6, "PBEsol": -3.34, "RPBE": -3.2}, {"member": "Σ9 (221)[1-10] symmetric tilt boundary", "r²SCAN": -3.79, "PBEsol": -3.66, "RPBE": -3.46}, {"member": "Σ5 (001) twist boundary", "r²SCAN": -2.52, "PBEsol": -2.28, "RPBE": -2.14}], "agreement": {"margin": 0.05, "all methods": {"on_each_member's_sign": {"agree": 15, "disagree": 0}, "on_each_pair's_order": {"agree": 99, "disagree": 1, "too_close_to_tell": 5}}, "PBEsol against r²SCAN": {"on_each_member's_sign": {"agree": 15, "disagree": 0}, "on_each_pair's_order": {"agree": 99, "disagree": 1, "too_close_to_tell": 5}, "mean_difference": 0.149, "mean_absolute_difference_as_percent_of_the_mean_size": 6.5, "mean_absolute_difference_in_changes_between_members_as_percent_of_their_mean_size": 7.6}, "RPBE against r²SCAN": {"on_each_member's_sign": {"agree": 15, "disagree": 0}, "on_each_pair's_order": {"agree": 101, "disagree": 0, "too_close_to_tell": 4}, "mean_difference": 0.295, "mean_absolute_difference_as_percent_of_the_mean_size": 12.9, "mean_absolute_difference_in_changes_between_members_as_percent_of_their_mean_size": 10.1}}}]}